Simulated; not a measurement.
{"formula": "Y3Ru3Ge2Si", "space_group": "P-62m", "property": "orbital make-up of the electronic states", "method": {"name": "r²SCAN, with Löwdin's projections of the states", "program": "our DFT code", "known_error": "In our tests on 61 crystals, our DFT code and VASP agreed within 0.05 eV on a centre and 1 point on a share nine times in ten, but another choice of orbitals often changes a share by 10 to 60% of itself, and typically moves a centre by 0.1 eV, or by 0.3 for an early metal's d and 0.7 for a metal's p."}, "notes": ["Our DFT code projects the states on free atoms' orbitals, made orthogonal by Löwdin's method, and our own script averages over energy, so counts and shares are approximate.", "A shell's centre is the mean energy of the middle 80% of its filled states, over all its element's atoms, and its marks are the means around their 10% and 90% points. Its count includes its share of the bonds, so a formally empty shell has one too.", "Energies are from the Fermi level, and states are counted down to −12 eV, or −17 for Y 4d, Ge 4s, Ge 4p and Si 3p. A shell may have gaps between its marks, so its centre is a mean and needn't be a level. Weight in a distant band can pull a mark far out, and the centre too.", "Densities of states are of both spins, and are converged to about 5%, except beside narrow peaks and in dips. Those at the Fermi level are averaged over about 0.1 eV, so beside a steep edge they take in its tail.", "The rest of the states lies in shells that aren't named, such as most elements' outer s, or in no orbital, as between the atoms. Most metals' empty p shells aren't projected on, so their neighbours' counts and shares take in part of that weight.", "The d shell of Y is wide enough to take in part of the neighbours' states, so its weight in the filled states and at the Fermi level can be too high."], "structure": {"cell": {"a": 7.233, "c": 3.582}, "sites": [["Y", "3f", 0.3962, 0, 0], ["Ru", "3g", 0.7636, 0, 0.5], ["Ge", "2d", "1/3", "2/3", 0.5], ["Si", "1a", 0, 0, 0]], "relaxed_in": "r²SCAN", "starting_structure": "a guess, made by putting other elements into another crystal's structure, and relaxing or resizing it with learned potentials"}, "values": {"filled_shells": {"Y 4d": {"electrons_per_atom": 2.2, "centre_eV": -2.45, "lower_mark_eV": -7.1, "upper_mark_eV": -0.7}, "Ru 4d": {"electrons_per_atom": 7.4, "centre_eV": -2.05, "lower_mark_eV": -4.0, "upper_mark_eV": -0.9}, "Ge 4s": {"electrons_per_atom": 1.3, "centre_eV": -8.63, "lower_mark_eV": -9.3, "upper_mark_eV": -6.4}, "Ge 4p": {"electrons_per_atom": 3.0, "centre_eV": -2.38, "lower_mark_eV": -4.1, "upper_mark_eV": -0.7}, "Si 3p": {"electrons_per_atom": 2.7, "centre_eV": -3.73, "lower_mark_eV": -5.0, "upper_mark_eV": -1.2}}, "states_at_the_fermi_level_per_eV_per_atom": 0.28, "mean_states_per_eV_per_atom_in_ranges_from_the_fermi_level": {"−1.5 to 0 eV": 0.95, "−0.3 to 0 eV": 0.27, "0 to 0.3 eV": 0.3, "0 to 1.5 eV": 0.45}, "shares_at_the_fermi_level_percent": {"Ru 4d": 48, "Y 4d": 24, "Ge 4p": 20, "Si 3p": 2, "the rest": 6}, "states_at_the_fermi_level_per_eV_per_atom_of_its_element": {"Y 4d": 0.2, "Ru 4d": 0.4, "Ge 4s": 0.005, "Ge 4p": 0.25, "Si 3p": 0.049}}, "ground_state": {"method": "r²SCAN", "program": "our DFT code", "energy_above_hull_meV_per_atom": 15, "magnetic_order": "none"}, "notes_on_the_results": {"notes": ["Within 1.5 eV of the Fermi level the density of states, per eV and atom and averaged over about 0.1 eV, is highest (1.61) at −1.25 eV. It stays above half of that from −2.33 to −0.68 eV, which reaches beyond those 1.5 eV. Within 1.5 eV of the Fermi level it is lowest (0.25) at −0.20 eV."]}, "run_times": {"this_property": ["Our DFT code, r²SCAN single point with density of states (9 atoms, 360 k-points, 2,178-point k-mesh for the density of states): 22 s on 16 vCPUs (AMD EPYC)."]}}